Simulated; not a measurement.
{"film": "amorphous In–Ga–Zn oxide (In:Ga:Zn = 3:1:1)", "defect": "one Cl in place of an O", "series": "Cl atoms in place of O in amorphous In–Ga–Zn oxide (In:Ga:Zn = 3:1:1), from site to site", "method": "Plane-wave PAW DFT in our DFT code, at the one k-point (¼, ¼, ¼) and at the film's own fixed lattice. r²SCAN found the structures, with the middle of a smooth cutoff at 330 eV in the searches and then at 540 eV. HSE06, DD-PBE0 and HISS are single points at those structures, at 510 eV. DD-PBE0 has 1/ε∞ = 0.26 of exact exchange, by the film's calculated ε∞, and HISS is a double range-separated hybrid. An even number of electrons was relaxed without spin, and then tested for a lower magnetic state in r²SCAN, but not in the hybrids. \"HSE06, relaxed\" is no single point, but has each structure converged again in HSE06. At each charge DFT relaxed starting structures about the site. Where a first round of those gave a form of the wanted sort, with an even number of electrons, a learned potential proposed more. The lowest form of that sort was taken, which needn't be the lowest in the cell. Where hops were searched, it then settled, step by step, into any lower minimum that it reaches with its charge kept, either over less than 0.2 eV or, if that minimum is no hop away, by a way no higher than its lowest hop. The film wasn't annealed about it. At +1 it's the ion Cl⁻ at the chosen O's site, or within 2.5 Å of it. At −1, r²SCAN searched for a form that traps two further electrons on metals, of which one lies within 4.2 Å of that site or of the ion. Where there is none, or the level (+1/−1) lies over the conduction edge, it's a shallow donor as far as this search shows, and any such trap is at most metastable. Its starts had the ion at or beside its site, so that form and level are for an ion that has had no time to diffuse away. Parting into a neutral vacancy and a distant ion is often lower, and is estimated apart, where both were calculated. That adds the vacancy's formation energy to that of the added ion that is its cell's lowest in r²SCAN, with no interaction or barrier. Charge 0 wasn't searched, since all three traps of one electron that we tested gave it to the band in a larger cell. A hop moves the defect by over 1.5 Å, or changes which anions are bonded to each other. It keeps its charge all the way, and in r²SCAN has a barrier back of at least 0.15 eV. Ways on which the charge leaves for a band weren't aimed at, and don't count. A move of under 2.5 Å counts only if the ion both loses a metal and gains one. Changing places with an O was hardly searched. A hop may only cross the void that it's in, and leaving that can take several times as much, so the lowest doesn't show how mobile it is. Its hops were aimed at places between the film's atoms. Most leave its own site vacant, though an O may move in. Those by way of a second vacancy, which may be far lower, weren't searched. A hop's barrier is r²SCAN's highest saddle over the start, with no zero-point energy or correction for images. Where it has several, those within 0.1 eV of that one were tested too, and some lower ones, as where its prefactor is large. Its rate adds the waiting time over any of them that lengthens the wait by a quarter or more in some method. An untested one may still be the slowest. A rate is along that one way, and counts no time in any minimum but the start. A hop's end may fall further. A single hop may be undone, so these aren't the activation energies of diffusion. Climbing-image nudged elastic bands (NEBs) ran towards the likeliest neighbouring minima. A saddle was sought at each hump, and any that converged was relaxed down both sides, until saddles, or NEBs with no hump, joined the two ends, or a few rounds had run. The lowest hops found are given, with each sort of end in turn. Rates are from harmonic transition-state theory with quantum modes and no thermal expansion, times Skodje and Truhlar's tunnelling factor for a parabolic barrier. A prefactor is one saddle's rate divided by exp(−barrier/kT), so it includes the zero-point energy, which the barrier leaves out. Every method's rate has r²SCAN's prefactor, in which any other mode within 15 cm⁻¹ of zero counts as 15. The modes are the whole cell's, at the lower cutoff. Structures and charges are r²SCAN's. A way that was still unjoined after a few rounds of NEBs was dropped, unless those put it under every joined hop, in which case more were run. In, Ga and Zn count as bonded to O, F or N within 2.65, 2.35 and 2.5 Å, and to Cl within 0.35 more. Two anions are bonded within 2.1 Å, or 2.3 with Cl. A metal's count of O leaves out an added O₂. Its bond to O is broken or made if it passes that length by 0.15 Å on both sides.", "film's_making": "The film is modelled by 8 cubic, periodic and stoichiometric cells of 168 atoms, with no surface and no hydrogen of their own. A learned potential cooled each from a melt, at 10 K/ps from 1,900 to 700 K, at no pressure. r²SCAN relaxed the cells to zero pressure, though a cube keeps a shear stress of about 1 GPa, and aged them: it put a vacancy (neutral, and +2) or a proton at each O, or a hydride beside each metal atom, relaxed, undid that and relaxed again, and kept any form that was over 0.04 eV lower with no O–O or metal–metal bond. A wider search can still find lower ones. A sputtered or ALD film isn't made so, and its structure may differ.", "known_errors": "At 14 sites of seven such defects in two compositions, r²SCAN's search was repeated with about twice the starts and paths. Two, of F and Cl in an O's place, found lower starts and hadn't ended. Of the others' 14 lowest barriers, eight stayed within 0.05 eV, and six fell, by 3 to 23%, so a lower hop is often missed. Converged again in cells four times as large, in r²SCAN at the lower cutoff, 13 barriers moved by 0.06 eV (root mean square; 4% of their mean), and one of them by about 20%. Another, which moves 26 atoms, didn't converge there. At the same structures, 94 r²SCAN barriers, none of them O₂'s, differed in VASP by 0.05 eV (root mean square; 4% of their mean), and the oxide ion's by 9%. Against the RPA at the same structures, 131 barriers of F, Cl, N₂ and the oxide ion differed by 8% in r²SCAN, 4% in HSE06, 5% in DD-PBE0 and 14% in HISS (root mean squares, over their mean of 1.3 eV). These defects' prefactors weren't tested, and nor was the harmonic approximation.", "lab_check": "We know of no measured barrier or rate that is surely this defect's, so these values are unchecked.", "cell": {"atoms": "In42 Ga14 Zn14 O98", "side_Å": 13.0, "film's_density_g/cm³": 6.27}, "site": "cell 3, site 136 (In3Ga), an O that was chosen at random, apart from its cell's others", "charges": [{"charge": "+1", "start": {"it_is": "a chloride ion", "its_anions": [{"atom": "Cl", "its_metals_(and_how_many_O_each_has)": "Ga at 2.30 Å (4 O), In at 2.57 Å (5 O), In at 2.63 Å (4 O), In at 2.81 Å (5 O)", "Bader_charge_e": -0.65}]}, "search": "18 relaxations at neighbouring places, 19 NEBs and 14 saddles, some of which may be the same", "hops": [{"hop": "Cl moves to another place", "its_move_Å": 3.32, "its_metals": {"kept": "In", "lost": "In2Ga", "gained": "InZn2"}, "from_its_site_at_the_start_and_the_end_Å": [0.4, 3.3], "an_O_ends_within_1_Å_of_where_it_was": false, "saddles_on_the_way": 2, "film's_change": {"furthest_move": "Cl by 3.32 Å", "move_over_0.5_Å": "1 Cl, 11 O, 2 Zn and 2 In", "bonds_broken": "6 In–O and 2 Zn–O", "bonds_made": "5 In–O, 1 Ga–O and 2 Zn–O"}, "saddle": {"its_unstable_mode_moves_most": "Cl", "its_anions": [{"atom": "Cl", "its_metals_(and_how_many_O_each_has)": "In at 2.39 Å (4 O), Ga at 2.44 Å (4 O), Zn at 2.66 Å (4 O)", "Bader_charge_e": -0.65}], "atoms_within_3.5_Å_of_the_moving_Cl_xyz": "Cl 0.00 0.00 0.00; In -0.27 1.40 -1.92; Ga 0.85 -2.19 0.65; Zn -0.99 -0.73 2.36; O 0.93 -1.29 2.26; O 1.87 0.96 -1.95; O -1.05 -2.49 1.01; O -1.88 0.98 2.07; O 2.12 -1.97 -0.67; O -1.08 2.76 -0.52; O -2.95 -0.44 -0.81; In -0.57 2.55 1.68; Zn 3.13 1.11 -0.53", "imaginary_wavenumber_cm⁻¹": 72}, "end": {"it_is": "a chloride ion", "its_anions": [{"atom": "Cl", "its_metals_(and_how_many_O_each_has)": "Zn at 2.43 Å (3 O), In at 2.63 Å (4 O), In at 2.71 Å (5 O), Zn at 2.73 Å (4 O)", "Bader_charge_e": -0.67}]}, "end_over_the_start_eV": {"r²SCAN": 1.17, "HSE06": 1.24, "DD-PBE0": 1.24, "HISS": 1.35, "HSE06, relaxed": 1.26}, "barrier_eV": {"r²SCAN": 1.68, "HSE06": 1.61, "DD-PBE0": 1.61, "HISS": 1.6, "HSE06, relaxed": 1.6}, "barrier's_range_across_methods": {"eV": 0.08, "percent_of_their_mean": 5}, "zero-point_change_eV": 0.01, "rates": {"100 °C": {"prefactor_THz": 6.4, "log10_of_the_rate_per_second": {"r²SCAN": -9.8, "HSE06": -8.9, "DD-PBE0": -8.9, "HISS": -8.8, "HSE06, relaxed": -8.9}, "range_in_decades": 1.0}, "250 °C": {"prefactor_THz": 7.1, "log10_of_the_rate_per_second": {"r²SCAN": -3.3, "HSE06": -2.6, "DD-PBE0": -2.6, "HISS": -2.5, "HSE06, relaxed": -2.6}, "range_in_decades": 0.7}, "400 °C": {"prefactor_THz": 7.5, "log10_of_the_rate_per_second": {"r²SCAN": 0.3, "HSE06": 0.8, "DD-PBE0": 0.8, "HISS": 0.9, "HSE06, relaxed": 0.9}, "range_in_decades": 0.6}}, "notes": ["Much of the cell rearranges on the way, so its barrier and prefactor may depend strongly on the cell's size."]}], "barriers_of_the_other_hops_that_were_found,_in_r²SCAN_at_the_lower_cutoff_eV": [2.36, 2.9], "notes": ["r²SCAN's search also met a minimum 1.53 eV under the start, with the defect 3.6 Å away and 4 of the atoms moved by over 0.5 Å."]}], "note_on_the_runs": "A run of rough relaxations has up to four, with the time of all and the steps of the longest.", "run_times": ["rough r²SCAN relaxations of a search, in our DFT code, 5 runs (168 atoms): 555 to 1,884 s each on 4 vCPUs (AMD EPYC, Intel Xeon).", "rough r²SCAN bands, with their saddles and descents, in our DFT code, 19 runs (168 atoms): 256 to 4,548 s each on 4 vCPUs (AMD EPYC, Intel Xeon).", "r²SCAN saddle search and single point, in our DFT code (168 atoms): 614 s on 8 vCPUs (Intel Xeon).", "single points in HSE06, DD-PBE0, HISS, with the search for lower states, in our DFT code, 2 runs (168 atoms): 39 to 43 s each on one H100.", "HSE06 saddle search and single point, in our DFT code (168 atoms): 48 s on one H100.", "r²SCAN relaxation and single point, in our DFT code (168 atoms): 547 s on 8 vCPUs (Intel Xeon).", "HSE06 relaxation and single point, in our DFT code (168 atoms): 28 s on one H100.", "the whole cell's rough r²SCAN force constants, by finite differences, in our DFT code, 2 runs (168 atoms): 191 to 226 s each on one H100."]}